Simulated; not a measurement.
{"formula": "Lu5Ge3O", "space_group": "I4/mcm", "property": "orbital make-up of the electronic states", "method": {"name": "r²SCAN, with Löwdin's projections of the states", "program": "our DFT code", "known_error": "In our tests on 61 crystals, our DFT code and VASP agreed within 0.05 eV on a centre and 1 point on a share nine times in ten, but another choice of orbitals often changes a share by 10 to 60% of itself, and typically moves a centre by 0.1 eV, or by 0.3 for an early metal's d and 0.7 for a metal's p."}, "notes": ["Our DFT code projects the states on free atoms' orbitals, made orthogonal by Löwdin's method, and our own script averages over energy, so counts and shares are approximate.", "A shell's centre is the mean energy of the middle 80% of its filled states, over all its element's atoms, and its marks are the means around their 10% and 90% points. Its count includes its share of the bonds, so a formally empty shell has one too.", "What a shell has below the lowest energy that is counted, as in the 2s bands of N, O and F, is left out, so its count can be short.", "Energies are from the Fermi level, and states are counted down to −12 eV, or −17 for Ge 4s. A shell may have gaps between its marks, so its centre is a mean and needn't be a level. Weight in a distant band can pull a mark far out, and the centre too.", "Densities of states are of both spins, and are converged to about 5%, except beside narrow peaks and in dips. Those at the Fermi level are averaged over about 0.1 eV, so beside a steep edge they take in its tail.", "The rest of the states lies in shells that aren't named, such as most elements' outer s, or in no orbital, as between the atoms. Most metals' empty p shells aren't projected on, so their neighbours' counts and shares take in part of that weight.", "The d shell of Lu is wide enough to take in part of the neighbours' states, so its weight in the filled states and at the Fermi level can be too high.", "r²SCAN puts Lu's filled 4f levels too high, so their centre is too shallow.", "These states are calculated without spin–orbit coupling, which would split Lu 4f."], "caution": "The crystal's structure or ground state is in some doubt; see the notes after the results.", "structure": {"cell": {"a": 7.613, "c": 13.002}, "sites": [["Lu", "4c", 0, 0, 0], ["Lu", "16l", 0.1538, 0.6538, 0.1442], ["Ge", "4a", 0, 0, 0.25], ["Ge", "8h", 0.3531, 0.8531, 0], ["O", "4b", 0, 0.5, 0.25]], "relaxed_in": "r²SCAN", "starting_structure": "a guess, made by putting other elements into a known structure and scaling its cell"}, "values": {"filled_shells": {"Lu 5d": {"electrons_per_atom": 2.0, "centre_eV": -3.18, "lower_mark_eV": -8.2, "upper_mark_eV": -0.6}, "Lu 4f": {"electrons_per_atom": 14.0, "centre_eV": -5.33, "lower_mark_eV": -5.4, "upper_mark_eV": -5.2}, "Ge 4s": {"electrons_per_atom": 1.3, "centre_eV": -8.88, "lower_mark_eV": -9.9, "upper_mark_eV": -6.5}, "Ge 4p": {"electrons_per_atom": 3.2, "centre_eV": -2.62, "lower_mark_eV": -4.5, "upper_mark_eV": -1.3}, "O 2p": {"electrons_per_atom": 4.8, "centre_eV": -6.47, "lower_mark_eV": -6.9, "upper_mark_eV": -4.4}}, "states_at_the_fermi_level_per_eV_per_atom": 0.42, "mean_states_per_eV_per_atom_in_ranges_from_the_fermi_level": {"−1.5 to 0 eV": 0.29, "−0.3 to 0 eV": 0.32, "0 to 0.3 eV": 0.47, "0 to 1.5 eV": 0.58}, "shares_at_the_fermi_level_percent": {"Lu 5d": 84, "Ge 4p": 7, "O 2p": 1, "Ge 4s": 1, "the rest": 7}, "states_at_the_fermi_level_per_eV_per_atom_of_its_element": {"Lu 5d": 0.64, "Lu 4f": 0.002, "Ge 4s": 0.009, "Ge 4p": 0.087, "O 2p": 0.039}}, "ground_state": {"method": "r²SCAN", "program": "our DFT code", "energy_above_hull_meV_per_atom": 33, "magnetic_order": "ferromagnetic"}, "notes_on_the_results": {"notes": ["Within 1.5 eV of the Fermi level the density of states, per eV and atom and averaged over about 0.1 eV, is highest (0.70) at +0.40 eV. Within 1.5 eV of the Fermi level it is lowest (0.15) at −0.55 eV.", "The remaining notes are on the crystal's structure and ground state.", "The crystal lies 33 meV per atom above another structure of this formula, one built by analogy with a form of La₅Ge₃O, in space group P6_3/mcm.", "DFT often gives a metal weak moments that the real one lacks, so this one's may not be real."]}, "run_times": {"this_property": ["Our DFT code, r²SCAN single point with density of states (18 atoms, 6×6×6 k-mesh, 10×10×10 k-mesh for the density of states, spin-polarised): 2.6 min on 16 vCPUs (AMD EPYC)."]}}